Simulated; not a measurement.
{"formula": "Na4SrGe2Se6", "space_group": "C2", "property": "Bader charges", "method": {"name": "r²SCAN+rVV10, with Bader's analysis of the density", "program": "our DFT code", "known_error": "In our tests on over 100 crystals, our DFT code's and VASP's mean charges of an element differed by 0.01 e in the median, and by about 0.3 e at most, in perchlorates, where our DFT code's match a calculation with all the electrons."}, "notes": ["A Bader charge is not an oxidation state: in a salt it's usually smaller, and in an alloy it also counts how the atoms share the space.", "Our own script averages the atoms' charges, and gives any maximum of the density on a bond between two like atoms of a non-metal or metalloid to those atoms.", "The remaining notes are on the crystal's structure and ground state.", "The gap in r²SCAN+rVV10 is typically 20 to 30% too narrow, by our tests."], "structure": {"cell": {"a": 7.118, "b": 12.289, "c": 7.959, "beta": 107.31}, "sites": [["Na", "2a", 0, 0, 0], ["Na", "2a", 0, 0.3291, 0], ["Na", "2a", 0, 0.6544, 0], ["Na", "2b", 0, 0.1616, 0.5], ["Sr", "2b", 0, 0.4937, 0.5], ["Ge", "4c", 0.0517, 0.8276, 0.6594], ["Se", "4c", 0.2324, 0.8248, 0.2466], ["Se", "4c", 0.2377, 0.9878, 0.752], ["Se", "4c", 0.246, 0.6705, 0.7526]], "relaxed_in": "r²SCAN+rVV10", "starting_structure": "a guess, made by putting other elements into another crystal's structure, and relaxing or resizing it with learned potentials"}, "values": {"mean_charges_e": {"Na": 0.86, "Sr": 1.52, "Ge": 0.81, "Se": -1.1}, "mean_basin_volumes_Å3": {"Na": 9.8, "Sr": 19.9, "Ge": 16.4, "Se": 40.1}}, "ground_state": {"method": "r²SCAN+rVV10", "program": "our DFT code", "energy_above_hull_meV_per_atom": 0, "magnetic_order": "none"}, "run_times": {"this_property": ["Our DFT code, r²SCAN+rVV10 single point with Bader charges (13 atoms, 108 k-points): 35 s on 16 vCPUs (Intel Xeon)."]}}